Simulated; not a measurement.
{"property": "segregation of a dopant, solute or vacancy to a planar fault", "host": "InN", "host_structure": "wurtzite", "fault": "inversion domain boundary of the type IDB* on (1 0 -1 0)", "guest": "Y on a site of In, neutral", "series": ["Guests on sites of In at the inversion domain boundary of the type IDB* on (1 0 -1 0) in wurtzite InN"], "definition": "A segregation energy is that of the cell with the guest at a site, less that with it at the reference, 8.2 Å from the fault's middle. A negative one means that the fault binds the guest. The two elements change places across the boundary, and one side is shifted by c/2, so that as built no like atoms bond. The record is for this charge alone, which needn't be the stable one.", "method": "r²SCAN, with plane waves and PAW, in a fixed periodic cell of 288 sites, in which the faults lie 18 Å apart and the guest 10.6 Å from its images. The learned potential PET-MAD, which knows no charge, relaxed 24 starts, with the guest or its neighbours pushed off each site. r²SCAN relaxed every atom, from each ideal site, shaken and without symmetry. The plane waves faded out smoothly about a cutoff of 510 eV, with Gaussian smearing of 0.01 eV, and energies are taken to zero width. The k-mesh was 2×2×1, shifted off Γ. The DFT code's search for lower electronic states ran on each final structure, and included magnetic ones. HSE06 and PBEsol repeated the main sites as single points on r²SCAN's structures, at 480 and 480 eV. The structures were scaled by 0.998 for PBEsol, which brings the pure host to that functional's own volume. There is no spin–orbit coupling, and no vibration or temperature. Neighbours are listed out to 2.64 Å, or to 1.22 times the nearest one's distance if that is more.", "known_errors": "No segregation energy has been checked against a measurement. Wider or longer cells moved ten guests' energies by 0.003 eV (3%) on average, and at most by 0.019. A search with about three times the starts, and harder shakes, changed one of 32 cases drawn at random by over 0.01 eV: an interstitial H, by 0.08. None of those guests had a lone pair.", "segregation_energy_on_the_site_nearest_the_fault's_middle_eV": {"r2SCAN": -0.04, "HSE06": -0.037, "PBEsol": -0.043}, "agreement": "The methods agree on the sign. They span 0.006, or 15% of their mean size.", "sites": [{"height_ang": -1.08, "segregation_energy_eV": {"r2SCAN": -0.04, "HSE06": -0.037, "PBEsol": -0.043}, "r2SCAN": {"without_the_guest": {"neighbours_ang": "2 N at 2.145, 1 N at 2.161, 1 N at 2.207", "bader_charge_e": 1.55}, "neighbours_ang": "2 N at 2.227, 1 N at 2.234, 1 N at 2.278", "move_off_the_site_ang": 0.08, "bader_charge_e": 2.02, "gap_on_a_mesh_that_misses_the_band_edges_eV": 1.35}}, {"height_ang": -2.07, "segregation_energy_eV": {"r2SCAN": -0.004, "HSE06": -0.002, "PBEsol": -0.006}, "r2SCAN": {"without_the_guest": {"neighbours_ang": "2 N at 2.141, 2 N at 2.167", "bader_charge_e": 1.56}, "neighbours_ang": "2 N at 2.215, 2 N at 2.246", "move_off_the_site_ang": 0.02, "bader_charge_e": 2.02, "gap_on_a_mesh_that_misses_the_band_edges_eV": 1.35}}, {"height_ang": -4.13, "segregation_energy_eV": {"r2SCAN": -0.007}, "r2SCAN": {"without_the_guest": {"neighbours_ang": "2 N at 2.159, 2 N at 2.167", "bader_charge_e": 1.55}, "neighbours_ang": "2 N at 2.232, 2 N at 2.245", "move_off_the_site_ang": 0.04, "bader_charge_e": 2.02, "gap_on_a_mesh_that_misses_the_band_edges_eV": 1.35}}, {"height_ang": -5.15, "segregation_energy_eV": {"r2SCAN": 0.002}, "r2SCAN": {"without_the_guest": {"neighbours_ang": "3 N at 2.161, 1 N at 2.171", "bader_charge_e": 1.55}, "neighbours_ang": "2 N at 2.232, 1 N at 2.239, 1 N at 2.249", "move_off_the_site_ang": 0.02, "bader_charge_e": 2.02, "gap_on_a_mesh_that_misses_the_band_edges_eV": 1.35}}, {"height_ang": -7.2, "segregation_energy_eV": {"r2SCAN": 0.0}, "r2SCAN": {"without_the_guest": {"neighbours_ang": "3 N at 2.162, 1 N at 2.170", "bader_charge_e": 1.55}, "neighbours_ang": "2 N at 2.233, 1 N at 2.239, 1 N at 2.248", "move_off_the_site_ang": 0.03, "bader_charge_e": 2.02, "gap_on_a_mesh_that_misses_the_band_edges_eV": 1.35}}, {"height_ang": -8.22, "role": "the reference", "stands_at_eV": 0.0, "r2SCAN": {"without_the_guest": {"neighbours_ang": "3 N at 2.161, 1 N at 2.171", "bader_charge_e": 1.55}, "neighbours_ang": "2 N at 2.233, 1 N at 2.238, 1 N at 2.249", "move_off_the_site_ang": 0.03, "bader_charge_e": 2.02, "gap_on_a_mesh_that_misses_the_band_edges_eV": 1.35}}], "relaxation_volume_at_the_reference_from_the_cell's_pressure_r2SCAN_ang3": 4.9, "clean_fault_r2SCAN": {"energy_mJ_per_m2": 209, "expansion_along_the_normal_ang": 0.058, "volume_for_each_site_ang3": 15.64}, "perfect_crystal_r2SCAN": {"space_group": "P6_3mc (186)", "unstrained_cell_to_which_the_indices_refer": {"a_ang": 3.548, "b_ang": 3.548, "c_ang": 5.722, "alpha": 90.0, "beta": 90.0, "gamma": 120.0}, "bulk_modulus_at_fixed_shape_and_sites_GPa": 140, "unstrained_gap_eV": 0.08}, "structures_r2SCAN": {"about": "The atoms are those nearest the guest, in Å from it, with z along the fault's normal.", "cell_ang": [[10.643, 0.0, 0.0], [0.0, 11.444, 0.0], [0.0, 0.0, 36.984]], "at_a_height_of_-1.08_ang": ["Y 0.000 0.000 0.000", "N -1.849 0.614 -1.079", "N 1.849 0.614 -1.079", "N 0.000 -0.076 2.233", "N 0.000 -2.278 -0.019", "In 0.000 -2.284 2.151", "N 0.000 3.359 -0.017", "In -1.809 2.771 -1.041", "In 1.809 2.771 -1.041", "In 3.567 -0.081 -0.035", "In -3.567 -0.081 -0.035", "In -1.797 -0.104 -3.104", "In 1.797 -0.104 -3.104", "In -1.768 -2.970 -1.011", "In 1.768 -2.970 -1.011", "In -1.790 0.579 3.178", "In 1.790 0.579 3.178"], "at_the_reference": ["Y 0.000 0.000 0.000", "N 1.837 0.682 1.072", "N -1.836 0.682 1.073", "N 0.000 0.682 -2.132", "N 0.000 -2.249 0.002", "N 0.000 3.478 0.001", "In 1.799 2.844 1.044", "In -1.799 2.844 1.044", "In 0.000 2.844 -2.081", "In 3.564 -0.030 0.012", "In -3.564 -0.030 0.012", "In 0.000 -2.917 -2.051", "In 1.775 -2.919 1.029", "In -1.775 -2.919 1.029", "In 1.779 -0.029 -3.106", "In -1.780 -0.029 -3.106", "In 1.796 -0.027 3.103", "In -1.796 -0.027 3.103"]}, "run_times": ["r²SCAN relaxation of the perfect crystal, in the DFT code (4 atoms): 14 s on 8 vCPUs (AMD EPYC).", "a search of a boundary's structures on the learned potential PET-MAD (48 atoms): 53 s on 16 vCPUs (AMD EPYC).", "r²SCAN relaxation of a fault, with single points of it and of the perfect crystal, in the DFT code (48 atoms): 321 s on 16 vCPUs (AMD EPYC).", "a search of a guest's sites and forms on the learned potential PET-MAD (288 atoms): 86 s on 16 vCPUs (Intel Xeon).", "r²SCAN runs of the wide cell without a guest, in the DFT code, 2 runs (288 atoms): 72 to 540 s each on 16 vCPUs (Intel Xeon).", "r²SCAN relaxation and single point of a guest at one site, in the DFT code, 2 runs (288 atoms): 429 to 466 s each on 32 vCPUs (AMD EPYC).", "r²SCAN relaxation and single point of a guest at one site, in the DFT code, 2 runs (288 atoms): 35 s each on one H100.", "r²SCAN relaxation and single point of a guest at one site, in the DFT code, 2 runs (288 atoms): 975 to 2,430 s each on 16 vCPUs (AMD EPYC, Intel Xeon).", "HSE06 single points on r²SCAN's structures, in the DFT code (288 atoms): 147 s on one H100.", "PBEsol search for the perfect crystal's volume, in the DFT code (4 atoms): 5 s on 8 vCPUs (AMD EPYC).", "PBEsol single points on r²SCAN's structures, in the DFT code, 3 runs (288 atoms): 16 s each on one H100."]}